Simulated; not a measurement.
{"series": "Wet etching by OH⁻, with 1 further water molecule: In(OH)₂(H₂O) bound to an element of group V", "what_changes": "the group that leaves", "about": "These values are gathered from the members' own records, and the series may have further members that aren't given here. A pair of members is compared in the methods that have both. The methods disagree on it if two put it in opposite orders, each by more than any stated margin, and it's otherwise too close to tell if one is within that margin. Signs are counted likewise. A percentage is null where the mean size is within the margin. Agreement between methods doesn't show that they're right.", "quantities": [{"quantity": "the free-energy barrier at 25 °C, in kJ/mol, as the largest rise from the separate reactants, their complex or an intermediate", "methods_and_checks": ["Each cluster is a free molecule, whose name gives the bond that breaks after a dash, or as atoms 1 and 2 of its SMILES, and one step's rate isn't a film's etch rate. The functionals' values are def2-TZVPD single points by PySCF 2.15.1, in SMD water unless another continuum is named, on B3LYP-D4's structures, which a learned potential proposed, and with B3LYP-D4's vibrations. Any CCSD(T) is Psi4 1.11's DLPNO, with MP2's correction to the basis limit and ωB97M-V's solvation. The separate reactants are the cluster alone, and the etchant with its waters, each at 1 mol/L but for water, which is pure. Every method's barrier is along the path whose top is the lowest found by ωB97M-V, though it may start from a minimum beside that path, and every method's highest free energy is on that same path, which needn't be the lowest by the other methods. These calculations missed their check against measurements. ωB97M-V's barriers are 13 kJ/mol (17%) off on average for molecules in water, and order 49 of 53 clearly different pairs rightly, but its differences are about as far off as the measured ones are large. Against films' etch rates it's 27 kJ/mol (30%) off for Si, Ge and their compounds, and 44 (54%) too low for metals' oxides. It orders only 24 of 35 clear pairs of films rightly, and wrongly makes nitride faster than silica in dilute HF, and Ge slower than Si in H₂O₂.", "A metal starts with at most four neighbours here, fewer than it has in many solids, and so may react far more easily than its film. Its levels include its uptake of water, which is taken to be fast, so they aren't like for like with a nonmetal's. It can take up only the case's own few waters, which it shares with any second metal, so it may still have too few.", "The continuum alone hydrates a small ion too weakly, so with few waters the separate reactants lie too high, by tens of kJ/mol where there are none, and the levels above them are too low. The barrier can still be much higher, with so little water to carry a proton or hydrate the group that leaves.", "Water's own path also runs in such a bath, so a barrier above water's doesn't mean that this etchant slows the step."], "members": [{"member": "In(OH)₂(H₂O)–PH₂", "note": "Hydrolysis. Its record lists a doubt.", "ωB97M-V": 104.4, "PBE0-D3(BJ)": 113.0, "r²SCAN-D4": 103.9, "LC-ωPBE-D3(BJ)": 108.6, "CCSD(T)": 106.5, "ωB97M-V in C-PCM": 112.1}, {"member": "In(OH)₂(H₂O)–AsH₂", "note": "Hydrolysis.", "ωB97M-V": 107.4, "PBE0-D3(BJ)": 113.9, "r²SCAN-D4": 104.9, "LC-ωPBE-D3(BJ)": 105.4, "CCSD(T)": 108.0, "ωB97M-V in C-PCM": 107.9}], "agreement": {"margin": 4.0, "all methods": {"on_each_member's_sign": {"agree": 2, "disagree": 0}, "on_each_pair's_order": {"agree": 0, "disagree": 0, "too_close_to_tell": 1}}, "PBE0-D3(BJ) against ωB97M-V": {"on_each_member's_sign": {"agree": 2, "disagree": 0}, "on_each_pair's_order": {"agree": 0, "disagree": 0, "too_close_to_tell": 1}, "mean_difference": 7.55, "mean_absolute_difference_as_percent_of_the_mean_size": 7.1, "mean_absolute_difference_in_changes_between_members_as_percent_of_their_mean_size": null}, "r²SCAN-D4 against ωB97M-V": {"on_each_member's_sign": {"agree": 2, "disagree": 0}, "on_each_pair's_order": {"agree": 0, "disagree": 0, "too_close_to_tell": 1}, "mean_difference": -1.5, "mean_absolute_difference_as_percent_of_the_mean_size": 1.4, "mean_absolute_difference_in_changes_between_members_as_percent_of_their_mean_size": null}, "LC-ωPBE-D3(BJ) against ωB97M-V": {"on_each_member's_sign": {"agree": 2, "disagree": 0}, "on_each_pair's_order": {"agree": 0, "disagree": 0, "too_close_to_tell": 1}, "mean_difference": 1.1, "mean_absolute_difference_as_percent_of_the_mean_size": 2.9, "mean_absolute_difference_in_changes_between_members_as_percent_of_their_mean_size": null}, "CCSD(T) against ωB97M-V": {"on_each_member's_sign": {"agree": 2, "disagree": 0}, "on_each_pair's_order": {"agree": 0, "disagree": 0, "too_close_to_tell": 1}, "mean_difference": 1.35, "mean_absolute_difference_as_percent_of_the_mean_size": 1.3, "mean_absolute_difference_in_changes_between_members_as_percent_of_their_mean_size": null}, "ωB97M-V in C-PCM against ωB97M-V": {"on_each_member's_sign": {"agree": 2, "disagree": 0}, "on_each_pair's_order": {"agree": 0, "disagree": 0, "too_close_to_tell": 1}, "mean_difference": 4.1, "mean_absolute_difference_as_percent_of_the_mean_size": 3.9, "mean_absolute_difference_in_changes_between_members_as_percent_of_their_mean_size": null}}}, {"quantity": "the path's highest free energy above the separate reactants at 25 °C, in kJ/mol", "methods_and_checks": ["Each cluster is a free molecule, whose name gives the bond that breaks after a dash, or as atoms 1 and 2 of its SMILES, and one step's rate isn't a film's etch rate. The functionals' values are def2-TZVPD single points by PySCF 2.15.1, in SMD water unless another continuum is named, on B3LYP-D4's structures, which a learned potential proposed, and with B3LYP-D4's vibrations. Any CCSD(T) is Psi4 1.11's DLPNO, with MP2's correction to the basis limit and ωB97M-V's solvation. The separate reactants are the cluster alone, and the etchant with its waters, each at 1 mol/L but for water, which is pure. Every method's barrier is along the path whose top is the lowest found by ωB97M-V, though it may start from a minimum beside that path, and every method's highest free energy is on that same path, which needn't be the lowest by the other methods. These calculations missed their check against measurements. ωB97M-V's barriers are 13 kJ/mol (17%) off on average for molecules in water, and order 49 of 53 clearly different pairs rightly, but its differences are about as far off as the measured ones are large. Against films' etch rates it's 27 kJ/mol (30%) off for Si, Ge and their compounds, and 44 (54%) too low for metals' oxides. It orders only 24 of 35 clear pairs of films rightly, and wrongly makes nitride faster than silica in dilute HF, and Ge slower than Si in H₂O₂.", "A metal starts with at most four neighbours here, fewer than it has in many solids, and so may react far more easily than its film. Its levels include its uptake of water, which is taken to be fast, so they aren't like for like with a nonmetal's. It can take up only the case's own few waters, which it shares with any second metal, so it may still have too few.", "The continuum alone hydrates a small ion too weakly, so with few waters the separate reactants lie too high, by tens of kJ/mol where there are none, and the levels above them are too low. The barrier can still be much higher, with so little water to carry a proton or hydrate the group that leaves.", "Water's own path also runs in such a bath, so a barrier above water's doesn't mean that this etchant slows the step."], "members": [{"member": "In(OH)₂(H₂O)–PH₂", "ωB97M-V": 51.0, "PBE0-D3(BJ)": 58.8, "r²SCAN-D4": 45.1, "LC-ωPBE-D3(BJ)": 58.5, "CCSD(T)": 49.7, "ωB97M-V in C-PCM": 27.2}, {"member": "In(OH)₂(H₂O)–AsH₂", "ωB97M-V": 56.9, "PBE0-D3(BJ)": 62.3, "r²SCAN-D4": 48.6, "LC-ωPBE-D3(BJ)": 57.6, "CCSD(T)": 54.5, "ωB97M-V in C-PCM": 23.7}], "agreement": {"margin": 4.0, "all methods": {"on_each_member's_sign": {"agree": 2, "disagree": 0}, "on_each_pair's_order": {"agree": 0, "disagree": 0, "too_close_to_tell": 1}}, "PBE0-D3(BJ) against ωB97M-V": {"on_each_member's_sign": {"agree": 2, "disagree": 0}, "on_each_pair's_order": {"agree": 0, "disagree": 0, "too_close_to_tell": 1}, "mean_difference": 6.6, "mean_absolute_difference_as_percent_of_the_mean_size": 12.2, "mean_absolute_difference_in_changes_between_members_as_percent_of_their_mean_size": 40.7}, "r²SCAN-D4 against ωB97M-V": {"on_each_member's_sign": {"agree": 2, "disagree": 0}, "on_each_pair's_order": {"agree": 0, "disagree": 0, "too_close_to_tell": 1}, "mean_difference": -7.1, "mean_absolute_difference_as_percent_of_the_mean_size": 13.2, "mean_absolute_difference_in_changes_between_members_as_percent_of_their_mean_size": 40.7}, "LC-ωPBE-D3(BJ) against ωB97M-V": {"on_each_member's_sign": {"agree": 2, "disagree": 0}, "on_each_pair's_order": {"agree": 0, "disagree": 0, "too_close_to_tell": 1}, "mean_difference": 4.1, "mean_absolute_difference_as_percent_of_the_mean_size": 7.6, "mean_absolute_difference_in_changes_between_members_as_percent_of_their_mean_size": 115.3}, "CCSD(T) against ωB97M-V": {"on_each_member's_sign": {"agree": 2, "disagree": 0}, "on_each_pair's_order": {"agree": 1, "disagree": 0}, "mean_difference": -1.85, "mean_absolute_difference_as_percent_of_the_mean_size": 3.4, "mean_absolute_difference_in_changes_between_members_as_percent_of_their_mean_size": 18.6}, "ωB97M-V in C-PCM against ωB97M-V": {"on_each_member's_sign": {"agree": 2, "disagree": 0}, "on_each_pair's_order": {"agree": 0, "disagree": 0, "too_close_to_tell": 1}, "mean_difference": -28.5, "mean_absolute_difference_as_percent_of_the_mean_size": 52.8, "mean_absolute_difference_in_changes_between_members_as_percent_of_their_mean_size": 159.3}}}]}